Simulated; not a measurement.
{"material": "Fm-3m VH₂(111) on P-3m1 Ag₂BaS₂(0001)", "family": "metals on semiconductors and insulators", "design": {"substrate": "Ag2BaS2", "film": "VH2", "fit": 1}, "method": "One abrupt interface between two stoichiometric slabs in vacuum, at 0 K, with the film strained to the substrate. Indices are on the axes of each space group's standard setting. Each crystal was relaxed beforehand in r²SCAN+rVV10 in VASP. The learned potential PET-MAD ranked its faces and endings, and with D3 chose the arrangement, and but for magnetic metals and some other magnets set the film's thinning and inner displacements and each slab's far face, which DFT holds as they are. r²SCAN+rVV10 in our DFT code (PAW, 480 eV, dipole correction) relaxed up to 6 Å on each side of the interface, and the same atoms of each slab alone, for up to three pairs of endings. The values are those of the pair with the highest work of separation less the cost of its two cuts, which is the potential's less what the bare slabs gain in DFT. Band edges are those of the unstrained bulk crystals in HSE06, plus any spin–orbit shift from r²SCAN in VASP, lined up by the atoms' potentials in each slab's middle, and followed to the interface along any field there.", "check_against_measurements": {"summary": "The barriers were compared with published measurements on 249 pairs, whatever face was measured and with a pair's two barriers related by its measured gap, and were 0.45 eV off for electrons and 0.53 for holes (root mean square), with the largest misses on wide gaps. Their differences between two substrates under one metal beat predicting none, though for electrons only narrowly without the gaps of over 5 eV, but those between two metals on one substrate didn't: they were 0.44 eV off against 0.38, though 70% of those measured at 0.2 eV or more had the right sign. The works were compared with those of 62 pairs, mostly from liquid drops on ceramics or glass and then raised by 28% (the median by which the solid metals' calculated surface energies exceed their liquids' measured surface tensions), and were 0.76 J/m² too high on average, most of all on nitrides, SiC and diamond, and their differences were worse than predicting none (1.04 against 0.54 J/m²). The dipole is unchecked. Where two metals' barriers were calculated to differ by 0.65 eV or more, the measured difference was typically a third of that, so a ranking of metals is the calculation's, and may not hold in real contacts. The 25 electron barriers that were calculated at 0.6 eV or less, with 1.5 eV or more for holes, were 0.5 eV too low on average. About a fifth of the library was added after this comparison: most of its magnets, ordered alloys and semimetals, every crystal of over 24 atoms, and those with Pr, Nd or a noble gas. Eleven electron barriers with those metals, seven of them Cr's, were then 0.77 eV off, or 0.43 without Cr on BN, which was 2.2 eV too low. Three more were stopped unfinished.", "properties": {"electron barrier": {"bar": "missed, with an error in a change of substrate of 0.63 eV, against a bar of 0.40 and 1.31 for predicting no change", "least_change_taken_as_resolved": "0.65 eV"}, "hole barrier": {"bar": "missed, with an error in a change of substrate of 0.80 eV, against a bar of 0.40 and 1.71 for predicting no change", "least_change_taken_as_resolved": "0.8 eV"}}, "failed": {"a barrier's change between two metals on one substrate": "an error of 0.44 eV, against a bar of 0.40 and 0.38 for predicting no change", "work of separation": "an error in a change of 1.04 J/m², against a bar of 0.45 and 0.54 for predicting no change"}}, "known_limit": "Against measurements of liquid metals on crystals with a gap, this method's works of separation did worse than predicting no change. They are those of ideal, clean faces, and can be many times the measured ones, above all on diamond, SiC and nitrides.", "warnings": ["VH₂ is taken to have no magnetic order, and so has no spin here, whether or not r²SCAN would give it a moment.", "Nothing tests how far the two crystals would react in time, or whether this interface could be grown. Other faces, endings or oxygen contents can give very different values."], "substrate": {"formula": "Ag2BaS2", "space_group": "P-3m1", "lattice_lengths_A": [4.353, 4.353, 7.203], "face": "(0001)", "cells_in_the_ending": 1, "outer_planes_before_relaxing": "Ag, S at 0.9 Å, Ba at 2.7 Å", "on_the_relaxed_bare_face": "each element's outermost atom lies at a depth of 0.0 Å for Ag, 0.5 Å for S and 2.4 Å for Ba", "hse06_gap_eV": 1.99, "r2scan_rvv10_gap_without_spin_orbit_coupling_eV": 1.36, "spin_orbit_coupling_included": true, "bare_ionisation_energy_eV": 5.6, "bare_electron_affinity_eV": 3.61}, "film": {"formula": "VH2", "space_group": "Fm-3m", "lattice_lengths_A": [4.182, 4.182, 4.182], "face": "(111)", "cells_in_the_ending": 1, "outer_planes_before_relaxing": "H, V at 0.6 Å, H at 1.2 Å, H at 2.4 Å", "on_the_relaxed_bare_face": "each element's outermost atom lies at a depth of 0.0 Å for H and 0.9 Å for V", "note": "The lattice lengths are the unstrained crystal's, and the bare levels the strained film's.", "bare_work_function_eV": 4.57}, "fit": "9 cells of VH₂(111) on 4 of Ag₂BaS₂(0001), with [1-10] along [11-20], in 65.6 Å² and 188 atoms; the film is strained by −1.9% and −1.9% in the plane and +0.9% along its normal", "values": {"electron_barrier_eV": 1.19, "hole_barrier_eV": 0.79, "work_of_separation_J_per_m2": 0.78, "shortest_distance_across_A": 1.93, "interface_dipole_eV": -0.24}, "standard_errors": {}, "definitions": {"electron_barrier_eV": "The substrate's conduction edge less the Fermi level.", "hole_barrier_eV": "The Fermi level less the substrate's valence edge.", "work_of_separation_J_per_m2": "The energy to part the interface into two relaxed slabs, with the film still strained.", "shortest_distance_across_A": "The shortest distance between an atom of the substrate and one of the film.", "interface_dipole_eV": "How far joining raises the film's levels against the substrate's, from where a common vacuum level puts them."}, "search": ["the learned potential PET-MAD, with D3's dispersion, relaxed 32 placings, and has a work of separation of 0.89 J/m² for this one", "Ag₂BaS₂ ends, before relaxing and in one cell of its face, in Ag, S at 0.9 Å, Ba at 2.7 Å", "VH₂ ends, before relaxing and in one cell of its face, in H, V at 0.6 Å, H at 1.2 Å, H at 2.4 Å"], "other_endings": [], "bonding": "shortest distance across 1.93 Å (H–Ag, the film's atom first); contacts within 1.17 times their covalent radii and 0.7 Å of both atoms' shortest: H–Ag 1.5 per nm² at 1.93 Å, V–Ag 4.6 per nm² at 2.78–2.79 Å", "structure": {"cell_A": [[8.705, 0.0, 0.0], [-4.353, 7.539, 0.0], [0.0, 0.0, 51.2]], "symbols": "Ag S Ba S Ag Ag S Ba S Ag Ag S Ba S Ag Ag S Ba S Ag Ag S Ba S Ag Ag S Ba S Ag Ag S Ba S Ag Ag S Ba S Ag Ag S Ba S Ag Ag S Ba S Ag Ag S Ba S Ag Ag S Ba S Ag Ag S Ba S Ag Ag S Ba S Ag Ag S Ba S Ag Ag S Ba S Ag H V H H V H H V H H V H H V H H V H H V H H V H H V H H V H H V H H V H H V H H V H H V H H V H H V H H V H H V H H V H H V H H V H H V H H V H H V H H V H H V H H V H H V H H V H H V H H V H H V H H V H H V H H V H", "substrate_atoms": 80, "positions_from_the_learned_potential_A": [[2.18, 1.26, 6.89], [0.0, 2.51, 7.36], [0.0, 0.0, 9.29], [2.18, 1.26, 11.14], [0.0, 2.51, 12.02], [2.18, 1.26, 13.8], [0.0, 2.51, 14.67], [0.0, 0.0, 16.51], [2.18, 1.26, 18.35], [0.0, 2.51, 19.22], [2.18, 1.26, 21.0], [0.0, 2.51, 21.87], [0.0, 0.0, 23.71], [2.18, 1.26, 25.56], [0.0, 2.51, 26.43], [2.18, 1.26, 28.21], [0.02, 2.52, 29.09], [-4.32, 7.52, 30.9], [2.18, 1.22, 32.81], [-0.26, 2.37, 33.79], [0.0, 5.02, 6.89], [-2.17, 6.28, 7.36], [-2.17, 3.77, 9.29], [0.0, 5.02, 11.14], [-2.18, 6.28, 12.02], [0.0, 5.03, 13.8], [-2.18, 6.28, 14.67], [6.53, 3.77, 16.51], [0.0, 5.03, 18.35], [-2.18, 6.28, 19.22], [0.0, 5.03, 21.0], [-2.18, 6.28, 21.87], [6.53, 3.77, 23.71], [0.0, 5.03, 25.56], [-2.18, 6.28, 26.43], [0.0, 5.03, 28.21], [-2.18, 6.28, 29.04], [-2.18, 3.8, 30.91], [-0.03, 5.03, 32.81], [-2.17, 6.29, 33.56], [6.53, 1.26, 6.89], [4.35, 2.51, 7.36], [4.35, 0.0, 9.29], [6.53, 1.26, 11.14], [4.35, 2.51, 12.02], [6.53, 1.26, 13.8], [4.35, 2.51, 14.67], [4.35, 0.0, 16.51], [6.53, 1.26, 18.35], [4.35, 2.51, 19.22], [6.53, 1.26, 21.0], [4.35, 2.51, 21.87], [4.35, 0.0, 23.71], [6.53, 1.26, 25.56], [4.35, 2.51, 26.43], [6.53, 1.26, 28.21], [4.34, 2.52, 29.09], [-0.03, 7.51, 30.91], [6.53, 1.25, 32.55], [4.59, 2.35, 33.78], [4.35, 5.02, 6.89], [2.18, 6.28, 7.36], [2.18, 3.77, 9.29], [4.36, 5.02, 11.14], [2.18, 6.28, 12.02], [4.35, 5.03, 13.8], [2.18, 6.28, 14.67], [2.18, 3.77, 16.51], [4.35, 5.03, 18.35], [2.18, 6.28, 19.22], [4.35, 5.03, 21.0], [2.18, 6.28, 21.87], [2.18, 3.77, 23.71], [4.35, 5.03, 25.56], [2.18, 6.28, 26.43], [4.35, 5.03, 28.21], [2.18, 6.26, 29.09], [2.18, 3.77, 31.06], [4.38, 5.04, 32.81], [2.19, 6.57, 33.79], [-0.72, 7.11, 44.31], [2.18, 0.41, 43.51], [-2.17, 6.28, 42.94], [2.18, 0.42, 41.76], [-2.18, 6.28, 41.13], [-0.73, 7.12, 40.51], [-2.18, 6.28, 39.32], [-0.73, 7.12, 38.68], [2.17, 0.42, 38.04], [-0.73, 7.12, 36.87], [2.17, 0.43, 36.27], [-2.18, 6.28, 35.54], [2.18, 7.11, 44.31], [5.08, 0.41, 43.51], [0.73, 6.28, 42.94], [5.08, 0.42, 41.76], [0.72, 6.28, 41.13], [2.18, 7.12, 40.51], [0.72, 6.29, 39.32], [2.17, 7.12, 38.7], [5.08, 0.42, 38.06], [2.17, 7.12, 36.91], [5.08, 0.42, 36.28], [0.77, 6.27, 35.55], [-3.62, 7.11, 44.31], [7.98, 0.41, 43.51], [3.63, 6.28, 42.94], [7.98, 0.42, 41.76], [3.63, 6.28, 41.13], [-3.63, 7.12, 40.51], [3.63, 6.29, 39.32], [-3.63, 7.12, 38.68], [7.98, 0.42, 38.06], [-3.63, 7.12, 36.87], [7.97, 0.42, 36.28], [3.58, 6.27, 35.55], [0.73, 4.6, 44.31], [-0.72, 5.44, 43.51], [-0.72, 3.76, 42.94], [-0.72, 5.44, 41.76], [-0.73, 3.77, 41.13], [0.72, 4.61, 40.51], [-0.74, 3.77, 39.32], [0.71, 4.61, 38.71], [-0.73, 5.44, 38.04], [0.72, 4.6, 36.91], [-0.72, 5.43, 36.26], [-0.7, 3.73, 35.55], [3.63, 4.6, 44.31], [2.18, 5.44, 43.51], [2.18, 3.76, 42.94], [2.18, 5.44, 41.76], [2.18, 3.77, 41.13], [3.63, 4.61, 40.51], [2.17, 3.77, 39.33], [3.63, 4.61, 38.71], [2.17, 5.44, 38.12], [3.63, 4.61, 36.92], [2.17, 5.44, 36.37], [2.17, 3.77, 35.6], [-2.17, 4.6, 44.31], [5.08, 5.44, 43.51], [5.08, 3.76, 42.94], [5.08, 5.44, 41.76], [5.08, 3.77, 41.13], [-2.18, 4.61, 40.51], [5.08, 3.77, 39.32], [-2.18, 4.61, 38.68], [5.07, 5.44, 38.04], [-2.18, 4.6, 36.87], [5.06, 5.43, 36.27], [5.04, 3.73, 35.55], [2.18, 2.09, 44.31], [0.73, 2.93, 43.51], [0.73, 1.25, 42.94], [0.73, 2.93, 41.76], [0.72, 1.26, 41.13], [2.18, 2.09, 40.51], [0.72, 1.25, 39.32], [2.17, 2.09, 38.71], [0.72, 2.93, 38.11], [2.17, 2.09, 36.91], [0.73, 2.93, 36.37], [0.71, 1.3, 35.55], [5.08, 2.09, 44.31], [3.63, 2.93, 43.51], [3.63, 1.25, 42.94], [3.63, 2.93, 41.76], [3.63, 1.26, 41.13], [5.08, 2.09, 40.51], [3.63, 1.25, 39.32], [5.08, 2.09, 38.7], [3.62, 2.93, 38.12], [5.08, 2.09, 36.91], [3.62, 2.93, 36.37], [3.64, 1.3, 35.56], [-0.72, 2.09, 44.31], [6.53, 2.93, 43.51], [6.53, 1.25, 42.94], [6.53, 2.93, 41.76], [6.53, 1.26, 41.13], [-0.73, 2.09, 40.51], [6.53, 1.25, 39.32], [-0.73, 2.09, 38.7], [6.53, 2.93, 38.05], [-0.73, 2.09, 36.91], [6.52, 2.92, 36.28], [6.53, 1.25, 35.57]], "relaxed_positions_A": [[2.18, 1.26, 6.89], [0.0, 2.51, 7.36], [0.0, 0.0, 9.29], [2.18, 1.26, 11.14], [0.0, 2.51, 12.02], [2.18, 1.26, 13.8], [0.0, 2.51, 14.67], [0.0, 0.0, 16.51], [2.18, 1.26, 18.35], [0.0, 2.51, 19.22], [2.18, 1.26, 21.0], [0.0, 2.51, 21.87], [0.0, 0.0, 23.71], [2.18, 1.26, 25.56], [0.0, 2.51, 26.43], [2.18, 1.26, 28.21], [0.02, 2.52, 29.09], [-4.32, 7.52, 30.9], [2.18, 1.24, 32.87], [-0.23, 2.37, 33.79], [0.0, 5.02, 6.89], [-2.17, 6.28, 7.36], [-2.17, 3.77, 9.29], [0.0, 5.02, 11.14], [-2.18, 6.28, 12.02], [0.0, 5.03, 13.8], [-2.18, 6.28, 14.67], [6.53, 3.77, 16.51], [0.0, 5.03, 18.35], [-2.18, 6.28, 19.22], [0.0, 5.03, 21.0], [-2.18, 6.28, 21.87], [6.53, 3.77, 23.71], [0.0, 5.03, 25.56], [-2.18, 6.28, 26.43], [0.0, 5.03, 28.21], [-2.17, 6.28, 29.04], [-2.17, 3.8, 30.9], [-0.01, 5.03, 32.9], [-2.17, 6.28, 33.57], [6.53, 1.26, 6.89], [4.35, 2.51, 7.36], [4.35, 0.0, 9.29], [6.53, 1.26, 11.14], [4.35, 2.51, 12.02], [6.53, 1.26, 13.8], [4.35, 2.51, 14.67], [4.35, 0.0, 16.51], [6.53, 1.26, 18.35], [4.35, 2.51, 19.22], [6.53, 1.26, 21.0], [4.35, 2.51, 21.87], [4.35, 0.0, 23.71], [6.53, 1.26, 25.56], [4.35, 2.51, 26.43], [6.53, 1.26, 28.21], [4.34, 2.52, 29.09], [-0.03, 7.52, 30.9], [6.53, 1.25, 32.56], [4.58, 2.37, 33.79], [4.35, 5.02, 6.89], [2.18, 6.28, 7.36], [2.18, 3.77, 9.29], [4.36, 5.02, 11.14], [2.18, 6.28, 12.02], [4.35, 5.03, 13.8], [2.18, 6.28, 14.67], [2.18, 3.77, 16.51], [4.35, 5.03, 18.35], [2.18, 6.28, 19.22], [4.35, 5.03, 21.0], [2.18, 6.28, 21.87], [2.18, 3.77, 23.71], [4.35, 5.03, 25.56], [2.18, 6.28, 26.43], [4.35, 5.03, 28.21], [2.18, 6.26, 29.09], [2.18, 3.77, 31.05], [4.37, 5.03, 32.87], [2.19, 6.55, 33.79], [-0.74, 7.12, 44.31], [2.17, 0.42, 43.51], [-2.19, 6.28, 42.95], [2.16, 0.42, 41.77], [-2.19, 6.29, 41.13], [-0.74, 7.12, 40.51], [-2.18, 6.28, 39.31], [-0.73, 7.11, 38.66], [2.17, 0.41, 38.02], [-0.72, 7.11, 36.83], [2.18, 0.43, 36.25], [-2.18, 6.28, 35.5], [2.17, 7.12, 44.31], [5.07, 0.42, 43.51], [0.71, 6.28, 42.95], [5.06, 0.42, 41.77], [0.71, 6.29, 41.13], [2.16, 7.12, 40.51], [0.72, 6.29, 39.32], [2.17, 7.13, 38.69], [5.07, 0.42, 38.03], [2.18, 7.12, 36.88], [5.08, 0.42, 36.26], [0.76, 6.28, 35.48], [-3.64, 7.12, 44.31], [7.97, 0.42, 43.51], [3.61, 6.28, 42.95], [7.97, 0.42, 41.77], [3.61, 6.29, 41.13], [-3.64, 7.12, 40.51], [3.63, 6.29, 39.32], [-3.63, 7.12, 38.66], [7.97, 0.42, 38.03], [-3.63, 7.12, 36.83], [7.97, 0.42, 36.26], [3.59, 6.27, 35.48], [0.72, 4.6, 44.31], [-0.73, 5.44, 43.51], [-0.74, 3.77, 42.95], [-0.74, 5.45, 41.77], [-0.74, 3.77, 41.13], [0.71, 4.61, 40.51], [-0.74, 3.77, 39.32], [0.71, 4.61, 38.71], [-0.73, 5.44, 38.02], [0.72, 4.6, 36.88], [-0.71, 5.43, 36.24], [-0.7, 3.73, 35.48], [3.62, 4.6, 44.31], [2.17, 5.44, 43.51], [2.16, 3.77, 42.95], [2.16, 5.45, 41.77], [2.16, 3.77, 41.13], [3.61, 4.61, 40.51], [2.17, 3.77, 39.33], [3.63, 4.61, 38.71], [2.17, 5.45, 38.1], [3.64, 4.61, 36.89], [2.18, 5.42, 36.33], [2.18, 3.76, 35.48], [-2.19, 4.6, 44.31], [5.07, 5.44, 43.51], [5.07, 3.77, 42.95], [5.06, 5.45, 41.77], [5.06, 3.77, 41.13], [-2.19, 4.61, 40.51], [5.09, 3.77, 39.32], [-2.18, 4.61, 38.66], [5.08, 5.44, 38.02], [-2.17, 4.6, 36.83], [5.06, 5.43, 36.25], [5.05, 3.73, 35.48], [2.17, 2.09, 44.31], [0.72, 2.93, 43.51], [0.71, 1.25, 42.95], [0.71, 2.94, 41.77], [0.71, 1.26, 41.13], [2.16, 2.1, 40.51], [0.71, 1.24, 39.32], [2.17, 2.08, 38.71], [0.71, 2.93, 38.1], [2.18, 2.08, 36.89], [0.74, 2.93, 36.33], [0.71, 1.29, 35.48], [5.07, 2.09, 44.31], [3.62, 2.93, 43.51], [3.61, 1.25, 42.95], [3.61, 2.94, 41.77], [3.61, 1.26, 41.13], [5.06, 2.1, 40.51], [3.63, 1.24, 39.32], [5.08, 2.09, 38.7], [3.62, 2.93, 38.1], [5.08, 2.09, 36.88], [3.62, 2.93, 36.35], [3.64, 1.29, 35.49], [-0.74, 2.09, 44.31], [6.52, 2.93, 43.51], [6.52, 1.25, 42.95], [6.51, 2.94, 41.77], [6.51, 1.26, 41.13], [-0.74, 2.1, 40.51], [6.52, 1.26, 39.33], [-0.74, 2.09, 38.69], [6.52, 2.93, 38.03], [-0.73, 2.09, 36.88], [6.53, 2.92, 36.26], [6.53, 1.25, 35.5]], "largest_force_eV_per_A": 0.076}, "run_times": ["structure search with the learned potential PET-MAD and D3 (188 atoms): 330 s on 16 vCPUs (AMD EPYC).", "r²SCAN+rVV10 potentials and edges of a bulk crystal in our DFT code (5 atoms): 6 s on 16 vCPUs (AMD EPYC).", "HSE06 band edges of a bulk crystal in our DFT code (5 atoms): 7 s on 16 vCPUs (AMD EPYC).", "r²SCAN+rVV10 relaxation of a slab in our DFT code, 3 runs (80 to 188 atoms): 38 to 246 s each on 16 vCPUs (AMD EPYC, Intel Xeon).", "r²SCAN+rVV10 single point of a slab in our DFT code, 3 runs (80 to 188 atoms): 60 to 304 s each on 16 vCPUs (AMD EPYC, Intel Xeon)."]}